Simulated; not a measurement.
{"formula": "RaBiO(BO3)", "space_group": "Pnma", "property": "Bader charges", "method": {"name": "r²SCAN, with Bader's analysis of the density", "program": "our DFT code", "known_error": "In our tests on over 100 crystals, our DFT code's and VASP's mean charges of an element differed by 0.01 e in the median, and by about 0.3 e at most, in perchlorates, where our DFT code's match a calculation with all the electrons."}, "notes": ["Sites are numbered by element in the order of the structure's list, and are given only where an element's atoms differ by 0.05 e or more.", "A Bader charge is not an oxidation state: in a salt it's usually smaller, and in an alloy it also counts how the atoms share the space.", "Our own script averages the atoms' charges, and gives any maximum of the density on a bond between two like atoms of a non-metal or metalloid to those atoms.", "The values leave out spin–orbit coupling.", "The remaining notes are on the crystal's structure and ground state.", "Nearly all the compounds of Ra from which the hull is built are copies of like elements' compounds, so a missing competing phase is likelier than usual.", "With spin–orbit coupling a gap in r²SCAN is usually too narrow, so it needn't be nearer the real one than the gap without."], "structure": {"cell": {"a": 8.878, "b": 5.174, "c": 10.032}, "sites": [["Ra", "4c", 0.0075, 0.25, 0.185], ["Bi", "4c", 0.192, 0.25, 0.557], ["B", "4c", 0.2999, 0.25, 0.9453], ["O", "4c", 0.3118, 0.25, 0.083], ["O", "4c", 0.416, 0.25, 0.582], ["O", "8d", 0.2057, 0.5155, 0.3809]], "relaxed_in": "r²SCAN", "starting_structure": "a guess, made by putting other elements into another crystal's structure, with its cell estimated from like compounds, by learned potentials and a fit to DFT's volumes"}, "values": {"mean_charges_e": {"Ra": 1.68, "Bi": 1.78, "B": 2.39, "O": -1.46}, "charges_of_unlike_sites_e": {"O1": -1.57, "O2": -1.27, "O3": -1.51}, "mean_basin_volumes_Å3": {"Ra": 27.4, "Bi": 22.5, "B": 1.6, "O": 15.9}}, "ground_state": {"method": "r²SCAN", "program": "our DFT code", "energy_above_hull_meV_per_atom": 0, "magnetic_order": "none"}, "notes_on_the_results": {"notes": ["The remaining notes are on the crystal's structure and ground state.", "Without spin–orbit coupling, a wide gap in r²SCAN of an oxide of Bi is typically within about 10% of the measured edge of absorption."]}, "run_times": {"this_property": ["Our DFT code, r²SCAN single point with Bader charges (28 atoms, 90 k-points): 39 s on 16 vCPUs (Intel Xeon)."]}}